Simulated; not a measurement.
{"formula": "ZrWIr6", "space_group": "P-6m2", "property": "Bader charges", "method": {"name": "r²SCAN, with Bader's analysis of the density", "program": "our DFT code", "known_error": "In our tests on over 100 crystals, our DFT code's and VASP's mean charges of an element differed by 0.01 e in the median, and by about 0.3 e at most, in perchlorates, where our DFT code's match a calculation with all the electrons."}, "notes": ["A Bader charge is not an oxidation state: in a salt it's usually smaller, and in an alloy it also counts how the atoms share the space.", "Our own script averages the atoms' charges, and gives any maximum of the density on a bond between two like atoms of a non-metal or metalloid to those atoms.", "Electrons between the atoms, as in an electride, count as an atom's unless the density has a maximum there.", "The values leave out spin–orbit coupling."], "structure": {"cell": {"a": 5.56, "c": 4.466}, "sites": [["Zr", "1a", 0, 0, 0], ["W", "1d", "1/3", "2/3", 0.5], ["Ir", "3j", 0.5001, 0.4999, 0], ["Ir", "3k", 0.8269, 0.1731, 0.5]], "relaxed_in": "r²SCAN", "starting_structure": "a guess, made by putting other elements into another crystal's structure, and relaxing or resizing it with learned potentials"}, "values": {"mean_charges_e": {"Zr": 1.83, "W": 1.32, "Ir": -0.53}, "mean_basin_volumes_Å3": {"Zr": 10.8, "W": 12.4, "Ir": 16.1}}, "ground_state": {"method": "r²SCAN", "program": "our DFT code", "energy_above_hull_meV_per_atom": 0, "magnetic_order": "none"}, "run_times": {"this_property": ["Our DFT code, r²SCAN single point with Bader charges (8 atoms, 891 k-points): 33 s on 4 vCPUs (AMD EPYC)."]}}